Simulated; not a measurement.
{"material": "P6₃/mmc MoSe₂(0001) on P-3m1 BaMg₂Sb₂(0001)", "family": "junctions of semiconductors and insulators", "design": {"substrate": "BaMg2Sb2", "film": "MoSe2", "fit": 1}, "method": "One abrupt interface between two stoichiometric slabs in vacuum, at 0 K, with the film strained to the substrate. Indices are on the axes of each space group's standard setting. Each crystal was relaxed beforehand in r²SCAN+rVV10 in VASP. The learned potential PET-MAD ranked its faces and endings, and with D3 chose the arrangement, and but for magnetic metals and some other magnets set the film's thinning and inner displacements and each slab's far face, which DFT holds as they are. r²SCAN+rVV10 in our DFT code (PAW, 480 eV, dipole correction) relaxed up to 6 Å on each side of the interface, and the same atoms of each slab alone, for up to three pairs of endings. The values are those of the pair with the highest work of separation less the cost of its two cuts, which is the potential's less what the bare slabs gain in DFT. Band edges are those of the unstrained bulk crystals in HSE06, plus any spin–orbit shift from r²SCAN in VASP, lined up by the atoms' potentials in each slab's middle, and followed to the interface along any field there.", "check_against_measurements": {"summary": "The valence offsets were compared with published measurements on 103 pairs, whatever face was measured, and the conduction offsets on 40, many of them derived from measured gaps. They were 0.91 and 0.93 eV off (root mean square). Half of the valence offsets were within 0.38 eV, but 19 missed by over 1 eV, and the worst by 3.9 eV. Sorted afterwards, those with a face that is said to be made neutral by a partly filled plane, or with a warning of a field, did no better than predicting no change, and those with a gap of over 6 eV were about 1.2 eV off. The work and the dipole are unchecked. About a fifth of the library was added after this comparison: most of its magnets, ordered alloys and semimetals, every crystal of over 24 atoms, and those with Pr, Nd or a noble gas.", "properties": {"valence offset": {"bar": "missed, with a mean error in a change of 0.92 eV, against a bar of 0.35 and 1.76 for predicting no change", "least_change_taken_as_resolved": "0.95 eV"}, "conduction offset": {"bar": "missed, with a mean error in a change of 0.70 eV, against a bar of 0.35 and 1.42 for predicting no change", "least_change_taken_as_resolved": "0.95 eV"}}}, "warnings": ["Nothing tests how far the two crystals would react in time, or whether this interface could be grown. Other faces, endings or oxygen contents can give very different values."], "substrate": {"formula": "BaMg2Sb2", "space_group": "P-3m1", "lattice_lengths_A": [4.776, 4.776, 8.149], "face": "(0001)", "cells_in_the_ending": 1, "outer_planes_before_relaxing": "Mg, Sb at 0.9 Å", "on_the_relaxed_bare_face": "each element's outermost atom lies at a depth of 0.0 Å for Mg, 0.5 Å for Sb and 2.8 Å for Ba", "hse06_gap_eV": 1.17, "r2scan_rvv10_gap_without_spin_orbit_coupling_eV": 1.16, "spin_orbit_coupling_included": true, "bare_ionisation_energy_eV": 4.18, "bare_electron_affinity_eV": 3.02}, "film": {"formula": "MoSe2", "space_group": "P6_3/mmc", "lattice_lengths_A": [3.31, 3.31, 13.126], "face": "(0001)", "cells_in_the_ending": 1, "outer_planes_before_relaxing": "Se, Mo at 1.7 Å", "on_the_relaxed_bare_face": "each element's outermost atom lies at a depth of 0.0 Å for Se and 1.7 Å for Mo", "note": "The lattice lengths are the unstrained crystal's, and the bare levels the strained film's.", "hse06_gap_eV": 1.4, "r2scan_rvv10_gap_without_spin_orbit_coupling_eV": 1.0, "spin_orbit_coupling_included": true, "bare_ionisation_energy_eV": 5.22, "bare_electron_affinity_eV": 3.82}, "fit": "9 cells of MoSe₂(0001) on 4 of BaMg₂Sb₂(0001), with [2-1-10] along [11-20], in 79.0 Å² and 168 atoms; the film is strained by −3.8% and −3.8% in the plane and +2.4% along its normal", "values": {"valence_offset_eV": -0.94, "conduction_offset_eV": -0.71, "work_of_separation_J_per_m2": 0.4, "shortest_distance_across_A": 2.93, "interface_dipole_eV": 0.09, "alignment": "staggered (type II), with the lower conduction edge in MoSe₂ and the higher valence edge in BaMg₂Sb₂"}, "standard_errors": {}, "definitions": {"valence_offset_eV": "The film's valence edge less the substrate's.", "conduction_offset_eV": "The film's conduction edge less the substrate's.", "work_of_separation_J_per_m2": "The energy to part the interface into two relaxed slabs, with the film still strained.", "shortest_distance_across_A": "The shortest distance between an atom of the substrate and one of the film.", "interface_dipole_eV": "How far joining raises the film's levels against the substrate's, from where a common vacuum level puts them."}, "search": ["the learned potential PET-MAD, with D3's dispersion, relaxed 32 placings, and has a work of separation of 0.51 J/m² for this one", "BaMg₂Sb₂ ends, before relaxing and in one cell of its face, in Mg, Sb at 0.9 Å", "MoSe₂ ends, before relaxing and in one cell of its face, in Se, Mo at 1.7 Å"], "other_endings": [], "bonding": "shortest distance across 2.93 Å (Se–Mg, the film's atom first); contacts within 1.17 times their covalent radii and 0.7 Å of both atoms' shortest: Se–Mg 3.8 per nm² at 2.93–2.97 Å", "structure": {"cell_A": [[9.552, 0.0, 0.0], [-4.776, 8.272, 0.0], [0.0, 0.0, 61.44]], "symbols": "Mg Sb Ba Sb Mg Mg Sb Ba Sb Mg Mg Sb Ba Sb Mg Mg Sb Ba Sb Mg Mg Sb Ba Sb Mg Mg Sb Ba Sb Mg Mg Sb Ba Sb Mg Mg Sb Ba Sb Mg Mg Sb Ba Sb Mg Mg Sb Ba Sb Mg Mg Sb Ba Sb Mg Mg Sb Ba Sb Mg Se Mo Se Se Mo Se Se Mo Se Se Mo Se Se Mo Se Se Mo Se Se Mo Se Se Mo Se Se Mo Se Se Mo Se Se Mo Se Se Mo Se Se Mo Se Se Mo Se Se Mo Se Se Mo Se Se Mo Se Se Mo Se Se Mo Se Se Mo Se Se Mo Se Se Mo Se Se Mo Se Se Mo Se Se Mo Se Se Mo Se Se Mo Se Se Mo Se Se Mo Se Se Mo Se Se Mo Se Se Mo Se Se Mo Se Se Mo Se Se Mo Se Se Mo Se", "substrate_atoms": 60, "positions_from_the_learned_potential_A": [[2.38, 1.38, 6.52], [-0.0, 2.76, 7.05], [0.0, 0.0, 9.36], [2.39, 1.38, 11.54], [0.0, 2.76, 12.42], [2.39, 1.38, 14.43], [0.0, 2.76, 15.31], [0.0, 0.0, 17.5], [2.39, 1.38, 19.69], [0.0, 2.76, 20.56], [2.39, 1.38, 22.58], [0.0, 2.76, 23.46], [-4.77, 8.26, 25.68], [2.38, 1.36, 27.85], [-0.04, 2.74, 28.57], [-0.0, 5.52, 6.52], [-2.39, 6.89, 7.05], [-2.39, 4.14, 9.36], [0.0, 5.51, 11.54], [-2.39, 6.89, 12.42], [0.0, 5.51, 14.43], [-2.39, 6.89, 15.31], [-2.39, 4.14, 17.5], [0.0, 5.51, 19.69], [-2.39, 6.89, 20.56], [0.0, 5.51, 22.58], [-2.39, 6.89, 23.46], [-2.39, 4.15, 25.68], [-0.01, 5.52, 27.84], [-2.39, 6.89, 28.61], [7.16, 1.38, 6.52], [4.77, 2.76, 7.05], [4.78, 0.0, 9.36], [7.16, 1.38, 11.54], [4.78, 2.76, 12.42], [7.16, 1.38, 14.43], [4.78, 2.76, 15.31], [4.78, -0.0, 17.5], [7.16, 1.38, 19.69], [4.78, 2.76, 20.56], [7.16, 1.38, 22.58], [4.78, 2.76, 23.46], [-0.01, 8.27, 25.68], [7.16, 1.37, 27.75], [4.81, 2.74, 28.57], [4.77, 5.52, 6.52], [2.39, 6.89, 7.05], [2.39, 4.14, 9.36], [4.78, 5.51, 11.54], [2.39, 6.89, 12.42], [4.78, 5.51, 14.43], [2.39, 6.89, 15.31], [2.39, 4.14, 17.5], [4.78, 5.51, 19.69], [2.39, 6.89, 20.56], [4.78, 5.51, 22.58], [2.39, 6.89, 23.46], [2.38, 4.13, 25.71], [4.78, 5.52, 27.84], [2.38, 6.93, 28.57], [3.93, 1.42, 54.92], [5.52, 2.34, 53.22], [3.93, 1.42, 51.53], [5.52, 2.34, 48.22], [3.92, 1.42, 46.52], [5.52, 2.34, 44.82], [3.92, 1.43, 41.51], [5.51, 2.35, 39.8], [3.92, 1.43, 38.1], [5.53, 2.34, 34.79], [3.92, 1.43, 33.11], [5.49, 2.37, 31.41], [7.11, 1.42, 54.92], [-0.85, 2.34, 53.22], [7.11, 1.42, 51.53], [-0.85, 2.34, 48.22], [7.11, 1.42, 46.52], [-0.85, 2.34, 44.82], [7.11, 1.43, 41.51], [-0.85, 2.35, 39.8], [7.11, 1.43, 38.1], [-0.86, 2.34, 34.79], [7.11, 1.43, 33.07], [-0.82, 2.37, 31.41], [0.74, 1.42, 54.92], [2.33, 2.34, 53.22], [0.74, 1.42, 51.53], [2.33, 2.34, 48.22], [0.74, 1.42, 46.52], [2.33, 2.34, 44.82], [0.74, 1.43, 41.51], [2.33, 2.35, 39.8], [0.74, 1.43, 38.1], [2.34, 2.33, 34.83], [0.75, 1.43, 33.11], [2.33, 2.38, 31.45], [0.74, 6.94, 54.92], [2.33, 7.86, 53.22], [0.74, 6.94, 51.53], [2.33, 7.86, 48.22], [0.74, 6.94, 46.52], [2.33, 7.86, 44.82], [0.74, 6.94, 41.51], [2.33, 7.86, 39.8], [0.74, 6.94, 38.1], [2.34, 7.88, 34.79], [0.74, 6.94, 33.12], [2.34, 7.83, 31.41], [3.93, 6.94, 54.92], [-4.03, 7.86, 53.22], [3.93, 6.94, 51.53], [-4.04, 7.86, 48.22], [3.92, 6.94, 46.52], [-4.04, 7.86, 44.82], [3.92, 6.94, 41.51], [-4.04, 7.86, 39.8], [3.92, 6.94, 38.1], [-4.03, 7.86, 34.8], [3.93, 6.94, 33.12], [-4.03, 7.86, 31.41], [-2.44, 6.94, 54.92], [-0.85, 7.86, 53.22], [-2.44, 6.94, 51.53], [-0.85, 7.86, 48.22], [-2.44, 6.94, 46.52], [-0.85, 7.86, 44.82], [-2.45, 6.94, 41.51], [-0.85, 7.86, 39.8], [-2.45, 6.94, 38.1], [-0.85, 7.86, 34.81], [-2.44, 6.95, 33.11], [-0.84, 7.86, 31.41], [2.34, 4.18, 54.92], [3.93, 5.1, 53.22], [2.33, 4.18, 51.53], [3.92, 5.1, 48.22], [2.33, 4.18, 46.52], [3.92, 5.1, 44.82], [2.33, 4.18, 41.51], [3.92, 5.1, 39.8], [2.33, 4.18, 38.1], [3.94, 5.11, 34.83], [2.34, 4.19, 33.16], [3.9, 5.1, 31.45], [5.52, 4.18, 54.92], [-2.44, 5.1, 53.22], [5.52, 4.18, 51.53], [-2.44, 5.1, 48.22], [5.52, 4.18, 46.52], [-2.44, 5.1, 44.82], [5.51, 4.18, 41.51], [-2.45, 5.1, 39.8], [5.51, 4.18, 38.1], [-2.44, 5.11, 34.81], [5.52, 4.2, 33.11], [-2.44, 5.11, 31.41], [-0.85, 4.18, 54.92], [0.74, 5.1, 53.22], [-0.85, 4.18, 51.53], [0.74, 5.1, 48.22], [-0.85, 4.18, 46.52], [0.74, 5.1, 44.82], [-0.85, 4.18, 41.51], [0.74, 5.1, 39.8], [-0.85, 4.18, 38.1], [0.73, 5.11, 34.83], [-0.85, 4.19, 33.12], [0.77, 5.09, 31.45]], "relaxed_positions_A": [[2.38, 1.38, 6.52], [-0.0, 2.76, 7.05], [0.0, 0.0, 9.36], [2.39, 1.38, 11.54], [0.0, 2.76, 12.42], [2.39, 1.38, 14.43], [0.0, 2.76, 15.31], [0.0, 0.0, 17.5], [2.39, 1.38, 19.69], [0.0, 2.76, 20.56], [2.39, 1.38, 22.58], [0.0, 2.76, 23.46], [-4.77, 8.27, 25.64], [2.38, 1.38, 27.91], [-0.05, 2.74, 28.57], [-0.0, 5.52, 6.52], [-2.39, 6.89, 7.05], [-2.39, 4.14, 9.36], [0.0, 5.51, 11.54], [-2.39, 6.89, 12.42], [0.0, 5.51, 14.43], [-2.39, 6.89, 15.31], [-2.39, 4.14, 17.5], [0.0, 5.51, 19.69], [-2.39, 6.89, 20.56], [0.0, 5.51, 22.58], [-2.39, 6.89, 23.46], [-2.39, 4.15, 25.64], [-0.01, 5.52, 27.91], [-2.39, 6.89, 28.6], [7.16, 1.38, 6.52], [4.77, 2.76, 7.05], [4.78, 0.0, 9.36], [7.16, 1.38, 11.54], [4.78, 2.76, 12.42], [7.16, 1.38, 14.43], [4.78, 2.76, 15.31], [4.78, 0.0, 17.5], [7.16, 1.38, 19.69], [4.78, 2.76, 20.56], [7.16, 1.38, 22.58], [4.78, 2.76, 23.46], [-0.01, 8.27, 25.64], [7.16, 1.38, 27.79], [4.81, 2.74, 28.58], [4.77, 5.52, 6.52], [2.39, 6.89, 7.05], [2.39, 4.14, 9.36], [4.78, 5.51, 11.54], [2.39, 6.89, 12.42], [4.78, 5.51, 14.43], [2.39, 6.89, 15.31], [2.39, 4.14, 17.5], [4.78, 5.51, 19.69], [2.39, 6.89, 20.56], [4.78, 5.51, 22.58], [2.39, 6.89, 23.46], [2.39, 4.14, 25.66], [4.77, 5.52, 27.91], [2.38, 6.94, 28.57], [3.93, 1.42, 54.92], [5.52, 2.34, 53.22], [3.93, 1.42, 51.53], [5.52, 2.34, 48.22], [3.93, 1.42, 46.52], [5.52, 2.34, 44.82], [3.93, 1.43, 41.5], [5.52, 2.35, 39.8], [3.93, 1.43, 38.1], [5.53, 2.34, 34.81], [3.92, 1.43, 33.13], [5.49, 2.37, 31.4], [7.12, 1.42, 54.92], [-0.85, 2.34, 53.22], [7.11, 1.42, 51.53], [-0.85, 2.34, 48.22], [7.11, 1.42, 46.52], [-0.85, 2.34, 44.82], [7.11, 1.43, 41.5], [-0.85, 2.35, 39.8], [7.11, 1.43, 38.1], [-0.86, 2.34, 34.81], [7.11, 1.43, 33.08], [-0.82, 2.37, 31.4], [0.75, 1.42, 54.92], [2.34, 2.34, 53.22], [0.75, 1.42, 51.53], [2.34, 2.34, 48.22], [0.74, 1.42, 46.52], [2.34, 2.34, 44.82], [0.74, 1.43, 41.5], [2.33, 2.35, 39.8], [0.74, 1.43, 38.1], [2.34, 2.33, 34.86], [0.75, 1.43, 33.13], [2.33, 2.38, 31.46], [0.75, 6.94, 54.92], [2.34, 7.86, 53.22], [0.75, 6.94, 51.53], [2.34, 7.86, 48.22], [0.74, 6.94, 46.52], [2.34, 7.86, 44.82], [0.74, 6.94, 41.5], [2.33, 7.86, 39.8], [0.74, 6.94, 38.1], [2.34, 7.88, 34.81], [0.74, 6.94, 33.13], [2.34, 7.83, 31.4], [3.93, 6.94, 54.92], [-4.03, 7.86, 53.22], [3.93, 6.94, 51.53], [-4.03, 7.86, 48.22], [3.93, 6.94, 46.52], [-4.03, 7.86, 44.82], [3.93, 6.94, 41.5], [-4.03, 7.86, 39.8], [3.93, 6.94, 38.1], [-4.03, 7.87, 34.83], [3.93, 6.94, 33.13], [-4.03, 7.87, 31.42], [-2.44, 6.94, 54.92], [-0.85, 7.86, 53.22], [-2.44, 6.94, 51.53], [-0.85, 7.86, 48.22], [-2.44, 6.94, 46.52], [-0.85, 7.86, 44.82], [-2.44, 6.94, 41.5], [-0.85, 7.86, 39.8], [-2.44, 6.94, 38.1], [-0.85, 7.87, 34.83], [-2.44, 6.95, 33.12], [-0.85, 7.87, 31.42], [2.34, 4.18, 54.92], [3.93, 5.1, 53.22], [2.34, 4.18, 51.53], [3.93, 5.1, 48.22], [2.34, 4.18, 46.52], [3.93, 5.1, 44.82], [2.34, 4.18, 41.5], [3.93, 5.1, 39.8], [2.33, 4.18, 38.1], [3.94, 5.12, 34.86], [2.33, 4.19, 33.2], [3.9, 5.1, 31.46], [5.52, 4.18, 54.92], [-2.44, 5.1, 53.22], [5.52, 4.18, 51.53], [-2.44, 5.1, 48.22], [5.52, 4.18, 46.52], [-2.44, 5.1, 44.82], [5.52, 4.18, 41.5], [-2.44, 5.1, 39.8], [5.52, 4.18, 38.1], [-2.44, 5.11, 34.83], [5.51, 4.2, 33.13], [-2.44, 5.11, 31.42], [-0.84, 4.18, 54.92], [0.75, 5.1, 53.22], [-0.85, 4.18, 51.53], [0.74, 5.1, 48.22], [-0.85, 4.18, 46.52], [0.74, 5.1, 44.82], [-0.85, 4.18, 41.5], [0.74, 5.1, 39.8], [-0.85, 4.18, 38.1], [0.73, 5.12, 34.86], [-0.84, 4.2, 33.13], [0.77, 5.1, 31.46]], "largest_force_eV_per_A": 0.016}, "run_times": ["structure search with the learned potential PET-MAD and D3 (168 atoms): 102 s on 16 vCPUs (Intel Xeon).", "r²SCAN+rVV10 potentials and edges of a bulk crystal in our DFT code, 2 runs (5 to 6 atoms): 5 to 6 s each on 16 vCPUs (AMD EPYC).", "HSE06 band edges of a bulk crystal in our DFT code, 2 runs (5 to 6 atoms): 8 to 9 s each on 16 vCPUs (AMD EPYC).", "r²SCAN+rVV10 relaxation of a slab in our DFT code, 3 runs (60 to 168 atoms): 28 to 1,251 s each on 16 vCPUs (AMD EPYC, Intel Xeon).", "r²SCAN+rVV10 single point of a slab in our DFT code (168 atoms): 770 s on 60 vCPUs (Intel Xeon).", "r²SCAN+rVV10 single point of a slab in our DFT code, 2 runs (60 to 108 atoms): 72 to 190 s each on 16 vCPUs (AMD EPYC)."]}